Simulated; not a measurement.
{"property": "how strain changes a point defect's energies", "host": "4H-SiC", "formula": "SiC", "defect": "As on a site of Si paired with a vacancy of C", "symbol": "As_Si–v_C", "method": "Plane-wave PAW DFT, in a supercell of 400 sites with one k-point at Γ, Gaussian smearing of 0.01 eV and no symmetry, at 0 K and without vibrations, dispersion or spin–orbit coupling. Each charge starts from its own lowest site, structure and spin, which a search of many sites, rebonded shapes and random moves had found in r²SCAN and HSE06, without strain and with an older build. HSE06 relaxed the atoms to 0.005 eV/Å without strain, and to 0.01 at each strain of the series. DD-r²SCAN and r²SCAN each moved the atoms again, without strain. Each method has its own lattice and elastic constants, and its cutoff's middle is 390 eV in HSE06, 450 eV in DD-r²SCAN and 450 eV in r²SCAN. DD-r²SCAN is a dielectric-dependent global hybrid on r²SCAN, whose 15.1% of exact exchange is the inverse of r²SCAN's optical permittivity. G₀W₀ gives only the slope of the host's gap, on r²SCAN's orbitals and lattice and among 6×6×2 k-points. Each relaxed cell was searched for lower electronic states, with an open shell's net spin held. A strained one starts from the unstrained structure and magnetic order, so another form may come lower under strain. Dipoles come from the stress less the perfect supercell's, averaged over the defect's own symmetry. Charged formation energies have Kumagai and Oba's correction, with r²SCAN's static permittivity and its slope in the strain. Their dipoles take the band edge's own slope, in place of the program's estimated offset.", "known_error": "Against measurements, and as a share of their mean size, HSE06 missed the volumes of 12 dopants in Si, Ge, GaAs and diamond by 20% on average, the pressure shifts of 16 levels in Si, Ge, GaAs and InP by 19%, and the traceless dipoles of 6 defects in Si and diamond by 26%, with every clear sign right. Most of those levels' shifts are largely the band's own. No other host was checked, and so no oxide or nitride.", "definitions": "Strain and stress are positive in tension. The conventional cell's a lies along x and its b in the plane of x and y, and tensors are listed as xx, yy, zz, yz, xz and xy. The elastic dipole is minus the formation energy's slope in the strain, with the atoms' chemical potentials fixed. The relaxation volume is that energy's slope in the pressure, where 1 Å³ is 6.24 meV/GPa. It's the crystal's change of volume at a fixed number of sites. An atom's listed neighbours are only its nearest, and may leave out bonds that are over about a tenth longer. So these volumes and the series leave out the new site that a vacancy's atom may take elsewhere, which its formation volume and enthalpy would include. A charged defect's values depend on where its electrons go, and have the Fermi level tied to the valence band's top unless they name the conduction band. Where a strain splits either edge, dipoles and slopes take its mean, while the series takes the highest valence state and the lowest conduction one. Under biaxial strain the crystal is a film on the named plane with a free face, and under uniaxial stress a bar along the named direction with free sides, both by linear elasticity. Slopes are for the printed orientation under each equivalent plane or direction. The series takes at each sign the one that lowers the energy most, as if the defect could turn. Each charge is oriented and turned by itself, so the difference of two charges' printed slopes needn't be a level's. The values hold only for the printed form and its copies under the host's symmetry. Any form on an unlike site or along an unlike bond (basal instead of along c, or the reverse) wasn't strained, though it can lie close in energy and have slopes of the other sign.", "notes": ["By the search it can also take the charge +2 and +3, at which it wasn't strained.", "At a biaxial strain of +2% in HSE06, the charge -1 may have changed its form, as an atom moved 0.45 Å and its energy is 202 meV lower than the stresses account for."], "host_crystal": {"space_group": "P6_3mc", "a_b_c_Å": {"HSE06": [3.073, 3.073, 10.056], "DD-r²SCAN": [3.069, 3.069, 10.048], "r²SCAN": [3.078, 3.078, 10.077]}, "volume_per_atom_Å3": {"HSE06": 10.28, "DD-r²SCAN": 10.25, "r²SCAN": 10.33}, "bulk_modulus_GPa": {"HSE06": 233, "DD-r²SCAN": 235, "r²SCAN": 227}, "elastic_constants_in_HSE06_GPa": {"C11": 528, "C12": 115, "C13": 58, "C33": 577, "C44": 171, "C66": 207}, "band_gap_eV": {"HSE06": 3.15, "DD-r²SCAN": 3.51, "r²SCAN": 2.61}, "gap_under_pressure_meV_per_GPa": {"HSE06": 2.4, "DD-r²SCAN": 3.0, "r²SCAN": 2.2, "G₀W₀": 4.4}, "dipole_to_add_per_unit_charge_for_the_conduction_band_in_HSE06_eV": [-2.6, -2.6, 6.7, 0.0, 0.0, 0.0]}, "states": [{"charge": 1, "net_spin_μB": 0, "structure_in_HSE06": {"point_group_within_0.1_Å": "3m", "in_words": "One As has 3 C at 1.96 Å, and lies on a site of Si, which in the perfect crystal has 4 neighbours at a mean 1.89 Å. A site of C, which in the perfect crystal has 4 neighbours at a mean 1.88 Å, is empty, with 1 As at 1.87 Å and 3 Si at 1.90 Å from its middle.", "nearest_atoms_Å": ["As 0.00 0.00 -0.94", "Si -1.52 -0.88 1.66", "Si 0.00 1.76 1.66", "Si 1.52 -0.88 1.66", "C 1.58 -0.91 -1.66", "C 0.00 1.82 -1.66", "C -1.58 -0.91 -1.66"]}, "Bader_charges_and_volumes_in_HSE06": "As +0.79 e and 15.0 Å³; the perfect host's C -2.87 e and 16.3 Å³; the perfect host's Si +2.87 e and 4.3 Å³", "elastic_dipole_eV": {"HSE06": [-5.0, -5.0, 14.7, 0.0, 0.0, 0.0], "DD-r²SCAN": [-4.7, -4.7, 15.3, 0.0, 0.0, 0.0], "r²SCAN": [-3.8, -3.8, 15.1, 0.0, 0.0, 0.0]}, "relaxation_volume_Å3": {"HSE06": 1.1, "DD-r²SCAN": 1.4, "r²SCAN": 1.8}, "relaxation_volume_with_the_Fermi_level_at_the_conduction_band_Å3": {"HSE06": 1.5, "DD-r²SCAN": 1.9, "r²SCAN": 2.2}, "slopes_of_the_formation_energy": {"meV_per_%_of_biaxial_strain": {"(0 0 1)": {"HSE06": 129, "DD-r²SCAN": 121, "r²SCAN": 103}}, "meV_per_%_of_strain_under_uniaxial_stress": {"[1 0 0], [1 1 0], [0 1 0]": {"HSE06": 51, "DD-r²SCAN": 48, "r²SCAN": 41}}}}, {"charge": 0, "net_spin_μB": 1, "structure_in_HSE06": {"point_group_within_0.04_Å": "m", "in_words": "One As has 3 C at 1.96 to 2.00 Å, and lies on a site of Si, which in the perfect crystal has 4 neighbours at a mean 1.89 Å. A site of C, which in the perfect crystal has 4 neighbours at a mean 1.88 Å, is empty, with 2 Si at 1.76 Å, 1 As at 1.83 Å and 1 Si at 1.93 Å from its middle. The largest moments, in μB, are 0.32 on Si.", "nearest_atoms_Å": ["As -0.75 0.43 0.30", "Si 0.92 -2.06 0.33", "Si 2.25 0.23 0.33", "Si 0.77 -0.45 -2.23", "C -0.84 2.30 -0.30", "C -2.41 -0.42 -0.30", "C -0.82 0.48 2.29"]}, "Bader_charges_and_volumes_in_HSE06": "As +0.80 e and 14.6 Å³", "elastic_dipole_eV": {"HSE06": [5.8, -6.5, 5.6, 1.6, -2.7, -10.7], "DD-r²SCAN": [6.3, -6.3, 6.2, 1.5, -2.7, -10.9], "r²SCAN": [6.4, -5.6, 6.0, 1.5, -2.6, -10.4]}, "relaxation_volume_Å3": {"HSE06": 1.1, "DD-r²SCAN": 1.4, "r²SCAN": 1.6}, "slopes_of_the_formation_energy": {"meV_per_%_of_biaxial_strain": {"(0 0 1)": {"HSE06": 19, "DD-r²SCAN": 11, "r²SCAN": 3}}, "meV_per_%_of_strain_under_uniaxial_stress": {"[1 0 0], [0 1 0]": {"HSE06": -67, "DD-r²SCAN": -71, "r²SCAN": -71}, "[1 1 0]": {"HSE06": 157, "DD-r²SCAN": 156, "r²SCAN": 146}}}}, {"charge": -1, "net_spin_μB": 0, "structure_in_HSE06": {"point_group_within_0.1_Å": "1", "in_words": "One As has 3 C at 1.97 to 1.99 Å, and lies on a site of Si, which in the perfect crystal has 4 neighbours at a mean 1.89 Å. A site of C, which in the perfect crystal has 4 neighbours at a mean 1.88 Å, is empty, with 1 Si at 1.48 Å, 1 As at 1.81 Å and 2 Si at 1.83 to 1.84 Å from its middle. The host's other largest moves are Si by 0.45 Å.", "nearest_atoms_Å": ["As -0.74 0.41 0.31", "Si 0.90 -1.82 0.10", "Si 0.73 -0.60 -2.13", "Si 2.29 0.28 0.41", "C -2.42 -0.41 -0.32", "C -0.83 2.29 -0.30", "C -0.83 0.51 2.29"]}, "Bader_charges_and_volumes_in_HSE06": "As +0.81 e and 14.2 Å³", "elastic_dipole_eV": {"HSE06": [7.4, -11.6, 8.6, 9.4, 0.0, -5.5], "DD-r²SCAN": [8.1, -11.8, 9.4, 9.7, 0.0, -5.4], "r²SCAN": [7.7, -11.1, 9.5, 9.1, 0.1, -5.5]}, "relaxation_volume_Å3": {"HSE06": 1.1, "DD-r²SCAN": 1.3, "r²SCAN": 1.4}, "relaxation_volume_with_the_Fermi_level_at_the_conduction_band_Å3": {"HSE06": 0.7, "DD-r²SCAN": 0.9, "r²SCAN": 1.1}, "slopes_of_the_formation_energy": {"meV_per_%_of_biaxial_strain": {"(0 0 1)": {"HSE06": 59, "DD-r²SCAN": 54, "r²SCAN": 52}}, "meV_per_%_of_strain_under_uniaxial_stress": {"[1 0 0]": {"HSE06": -91, "DD-r²SCAN": -98, "r²SCAN": -92}, "[1 1 0]": {"HSE06": 139, "DD-r²SCAN": 137, "r²SCAN": 134}, "[0 1 0]": {"HSE06": 23, "DD-r²SCAN": 25, "r²SCAN": 20}}}}], "levels": [{"transition": "(+1/0)", "notes": ["These charges' lowest forms are different centres, on unlike sites, along unlike axes or with their parts exchanged. So this level and its shifts hold only if the defect can move from one to the other."], "above_the_valence_band_eV": {"HSE06": 2.16, "DD-r²SCAN": 2.25, "r²SCAN": 1.75}, "growth_of_its_distance_from_the_valence_band_meV_per_GPa": {"HSE06": 0, "DD-r²SCAN": 0, "r²SCAN": -1}, "growth_of_its_distance_from_the_conduction_band_meV_per_GPa": {"HSE06": 2, "DD-r²SCAN": 3, "r²SCAN": 3}}, {"transition": "(0/-1)", "above_the_valence_band_eV": {"HSE06": 2.42, "DD-r²SCAN": 2.62, "r²SCAN": 2.05}, "growth_of_its_distance_from_the_valence_band_meV_per_GPa": {"HSE06": 0, "DD-r²SCAN": -1, "r²SCAN": -1}, "growth_of_its_distance_from_the_conduction_band_meV_per_GPa": {"HSE06": 3, "DD-r²SCAN": 4, "r²SCAN": 3}}], "agreement_of_the_methods": "Each of the defect's volumes and slopes has 3 methods. Of the 14 that aren't close to zero, they agree on every sign, and their range is a median 20% of the largest size.", "series_in_HSE06": {"hydrostatic_pressure": {"volume_change_%": [-1.5, 0.0, 1.5], "pressure_GPa": [3.6, 0.0, -3.38], "band_gap_eV": [3.154, 3.146, 3.137], "charge_+1": {"change_in_formation_energy_meV": [19, 0, -30], "the_same_at_the_conduction_band_meV": [27, 0, -39], "mean_distance_from_As_to_its_3_nearest_C_Å": [1.95, 1.961, 1.971], "mean_distance_from_an_empty_site_of_C_to_its_neighbours_Å": [1.875, 1.895, 1.915]}, "charge_0": {"change_in_formation_energy_meV": [19, 0, -30], "mean_distance_from_As_to_its_3_nearest_C_Å": [1.964, 1.974, 1.984], "mean_distance_from_an_empty_site_of_C_to_its_neighbours_Å": [1.8, 1.818, 1.836]}, "charge_-1": {"change_in_formation_energy_meV": [18, 0, -27], "mean_distance_from_As_to_its_3_nearest_C_Å": [1.966, 1.976, 1.986], "mean_distance_from_an_empty_site_of_C_to_its_neighbours_Å": [1.726, 1.74, 1.754]}, "(+1/0)_between_different_centres_above_the_valence_band_eV": [2.164, 2.164, 2.164], "(0/-1)_above_the_valence_band_eV": [2.421, 2.423, 2.426]}, "biaxial_strain_on_(0 0 1)": {"strain_%": [-2.0, -1.0, 0.0, 1.0, 2.0], "stress_GPa": [-13.71, -6.58, 0.0, 6.06, 11.62], "volume_change_per_unit_strain": 1.8, "band_gap_eV": [2.986, 3.073, 3.146, 3.145, 3.042], "rise_of_the_valence_top_beyond_its_mean_slope_meV": [14, 3, 0, 62, 158], "charge_+1": {"change_in_formation_energy_meV": [-331, -147, 0, 168, 324], "the_same_at_the_conduction_band_meV": [-491, -220, 0, 167, 220], "mean_distance_from_As_to_its_3_nearest_C_Å": [1.928, 1.944, 1.961, 1.979, 1.998], "mean_distance_from_an_empty_site_of_C_to_its_neighbours_Å": [1.844, 1.869, 1.895, 1.923, 1.953]}, "charge_0": {"change_in_formation_energy_meV": [-95, -33, 0, 5, -18], "mean_distance_from_As_to_its_3_nearest_C_Å": [1.95, 1.962, 1.974, 1.985, 1.996], "mean_distance_from_an_empty_site_of_C_to_its_neighbours_Å": [1.781, 1.799, 1.818, 1.837, 1.858]}, "charge_-1": {"change_in_formation_energy_meV": [-242, -92, 0, -31, -460], "mean_distance_from_As_to_its_3_nearest_C_Å": [1.957, 1.966, 1.976, 1.987, 1.99], "mean_distance_from_an_empty_site_of_C_to_its_neighbours_Å": [1.71, 1.724, 1.74, 1.76, 1.779]}, "(+1/0)_between_different_centres_above_the_valence_band_eV": [2.401, 2.279, 2.164, 2.001, 1.822], "(0/-1)_above_the_valence_band_eV": [2.276, 2.364, 2.423, 2.387, 1.982], "notes": ["At -2%, the two levels of the charge 0 are in reverse order, so these forms give it no stable range there, though another of its centres might."]}, "uniaxial_stress_along_[1 0 0]_unless_another_is_named": {"strain_%": [-1.0, 0.0, 1.0], "stress_GPa": [-5.12, 0.0, 4.87], "volume_change_per_unit_strain": 0.71, "band_gap_eV": [3.04, 3.146, 3.068], "rise_of_the_valence_top_beyond_its_mean_slope_meV": [55, 0, 50], "charge_+1": {"change_in_formation_energy_meV": [-7, 0, 89], "the_same_at_the_conduction_band_meV": [-113, 0, 11], "mean_distance_from_As_to_its_3_nearest_C_Å": [1.954, 1.961, 1.968], "mean_distance_from_an_empty_site_of_C_to_its_neighbours_Å": [1.885, 1.895, 1.906]}, "charge_0": {"direction": ["[1 1 0]", null, "[1 0 0]"], "change_in_formation_energy_meV": [-165, 0, -78], "mean_distance_from_As_to_its_3_nearest_C_Å": [1.967, 1.974, 1.977], "mean_distance_from_an_empty_site_of_C_to_its_neighbours_Å": [1.812, 1.818, 1.825]}, "charge_-1": {"direction": ["[1 1 0]", null, "[1 0 0]"], "change_in_formation_energy_meV": [-210, 0, -149], "mean_distance_from_As_to_its_3_nearest_C_Å": [1.971, 1.976, 1.978], "mean_distance_from_an_empty_site_of_C_to_its_neighbours_Å": [1.736, 1.74, 1.748]}, "(+1/0)_between_different_centres_above_the_valence_band_eV": [2.007, 2.164, 1.998], "(0/-1)_above_the_valence_band_eV": [2.378, 2.423, 2.352]}}, "run_times": ["HSE06 relaxation and search for lower states of the perfect supercell, in the DFT code (400 atoms): 36 s on one H200.", "HSE06 relaxation and search for lower states, in the DFT code, 4 runs (399 atoms): 33 to 36 s each on one H200.", "HSE06 relaxations and searches for lower states under strain of the perfect supercell, in the DFT code, 3 runs (400 atoms): 63 to 113 s each on one H200.", "HSE06 relaxations and searches for lower states under strain, in the DFT code, 3 runs (399 atoms): 208 to 254 s each on one H200.", "HSE06 relaxations and searches for lower states under strain of the perfect supercell, in the DFT code (400 atoms): 61 s on one H100.", "DD-r²SCAN relaxation and search for lower states of the perfect supercell, in the DFT code (400 atoms): 45 s on one H100.", "DD-r²SCAN relaxation and search for lower states, in the DFT code, 3 runs (399 atoms): 45 to 49 s each on one H200.", "r²SCAN relaxation and search for lower states of the perfect supercell, in the DFT code (400 atoms): 122 s on 16 vCPUs (AMD EPYC).", "r²SCAN relaxation and search for lower states, in the DFT code, 3 runs (399 atoms): 136 to 179 s each on 16 vCPUs (AMD EPYC)."]}